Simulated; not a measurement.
{"property": "local vibrational modes of a defect", "host": "rhombohedral LaAlO₃", "formula": "LaAlO3", "defect": "N on a site of O paired with a vacancy of Al", "symbol": "N_O–v_Al", "charge": "+2", "space_group_of_the_host": "R-3c", "series": ["Local modes of N on a site of O paired with another defect, in rhombohedral LaAlO₃", "Local modes of N_O–v_Al in rhombohedral LaAlO₃, by charge", "Local modes of N_O–v_Al(+2) across hosts"], "method": "Every value is calculated by DFT, and not measured, in the plane-wave PAW program VASP 6.6.1, and is in the meta-GGA r²SCAN unless it's under another method's name. The cell has 80 sites, on the lattice of r²SCAN in our DFT code, with one mean-value k-point, a cutoff of 500 eV and the PAW files Al, La_GW, N_GW_new and O_GW_new. Its charge has a uniform background, and its forces no correction for that. Each run began with a rough one in PBEsol, from neutral atoms, whose mismatch in charge can set off a BRMIX warning there. The form and spin that it starts from were the lowest at this charge in HSE06, in a search of many sites, shapes and spins in our DFT code, on an earlier build, in which this charge is stable for some Fermi levels. That leaves out states whose carrier spreads into the host's bands. Such a search misses a lower form in about 4% of cases. r²SCAN relaxed that start, and moved the light atom (N#1) by ±0.02 Å along three axes. The other force constants began as the perfect supercell's in r²SCAN, with guessed springs for new bonds. Those that a local mode needs were then calculated, by further moves along it, until at least 95% of it lay along calculated moves. That analysis is by our own code. To compare methods, the screened hybrid HSE06 and the GGAs PBEsol and RPBE were each set to relax the defect in that cell, and to move it there along the highest of those modes, up to three (only the highest of a degenerate set), allowing for a small change in their shape. All keep that one lattice. Each method's own would change its values. There is no dispersion term, spin–orbit coupling, temperature or zero-point expansion of the lattice.", "lab_check": "For modes of heavier atoms, r²SCAN passed a check against 45 measured lines in semiconductors, with none in an oxide. It found no mode for one. Its harmonic values of the rest were 2.0% off on average and 9% at worst, and its changes between defects in one host were 8% off, with the right sign in 269 of the 270 that were over 3%. HSE06 was about 2% off, and PBEsol and RPBE 3 to 4% too low. Over both H and heavier atoms, 45 isotope shifts were 4.6% off. Most of the measured lines were read in abstracts, reviews and tables, and no mode in a gap of the host's bands was among them.", "known_error": "In 95 defects in oxides, nitrides and other crystals with wide gaps, a cell of about twice this size changed local modes by 0.5% on average and 2.6% at most, but for one that relaxed otherwise. A 2×2×2 k-mesh changed those of about 120 defects by 0.2% on average and 3% at most. Harder PAW files at 950 eV changed 115 defects' modes by 0.5% on average and 7% at most. Moving every atom changed three defects' by at most 0.2%. A mode near a band's edge can count as local in one cell and not in another, and one can be missed if it's weakly localised, above all in a gap, or if it lies mostly on a displaced neighbour. Under 1,000 cm⁻¹ HSE06's values, which come from its forces, are now and then rough. ", "definitions": "A local mode here lies outside the perfect crystal's phonon bands (over 1% above their top, or in a gap and 2.5% clear of them), and has at least 30% of its kinetic energy on the light atoms and their neighbours. The defect's other atoms may have modes of their own, which are given apart, and only where they were calculated and lie over 2% above the bands. The point group is that of the atoms within about 3 Å of the defect, to 0.05 Å. Modes that it makes degenerate are given as one, at their mean, since the cell's shape and its k-points can split them, and can lower the point group too. Wavenumbers are harmonic unless they're called anharmonic, and are for each element's commonest isotope. Whether a mode shows in infrared absorption or Raman scattering isn't calculated. A light atom's force constants and own wavenumbers are with every other atom held, along its three principal axes, and aren't lines of a spectrum. Its quartiles are those of the wavenumbers among which its kinetic energy along that axis is shared once all atoms move. Inside the host's bands these are rough, since they rest mostly on the perfect crystal's force constants, and are no sharp lines. A small v is a vacancy.", "structure_in_r²SCAN": {"shape": "One N lies 0.90 Å from a 6-fold site of Al, with 2 O at 1.26 to 1.27 Å and 3 La at 2.76 to 3.10 Å. A 6-fold site of O is empty, 1.35 Å from the N. Of the host's other atoms, these have drawn apart: Al–O from 1.90 to 2.50 Å.", "point_group": "C1", "atoms_Å": {"N#1": "0.000 0.000 0.000", "O#2": "1.120 -0.053 0.585", "O#3": "0.013 -0.649 -1.091", "La#4": "0.284 -2.633 0.775", "La#5": "0.263 0.842 2.970", "La#6": "-2.559 -0.773 -1.568"}, "largest_force_left_eV/Å": 0.006}, "electrons_in_r²SCAN": {"net_spin_μB": 0, "least_gap_within_one_spin_at_the_k_point_eV": 1.5, "energies_of_other_net_spins_above_it_unrelaxed_eV": {"2 μB": 1.9}}, "top_of_the_host's_phonon_bands_in_r²SCAN": "767 cm⁻¹, from the force constants of a perfect cell of 160 sites. Those lack the long-range field of the longest longitudinal optical waves, which may lie higher, or in a gap. Without that field a gap among the optical bands can also close, and a mode in it then isn't listed.", "local_modes": [{"r²SCAN_wavenumber_cm⁻¹": 1262, "degeneracy": 1, "lies": "65% above the host's phonon bands", "shares_of_its_kinetic_energy": {"N#1": 0.51, "O#2": 0.32, "O#3": 0.16}, "moves_for_a_longest_of_1": {"N#1": "-0.90 0.39 0.20", "O#2": "0.69 -0.06 0.27", "O#3": "0.09 -0.28 -0.44"}, "changes_of_bonds_with_those_moves": {"N#1–O#2": 1.46, "N#1–O#3": 0.9, "N#1–La#4": 0.42, "N#1–La#5": -0.22, "N#1–La#6": -0.54}, "direction_of_N#1's_move": "79° from the c axis", "isotopes_in_r²SCAN": [{"change": "¹⁵N in place of ¹⁴N at N#1", "wavenumber_cm⁻¹": 1241, "shift_cm⁻¹": -21.4}], "by_method_cm⁻¹": {"r²SCAN": 1262, "HSE06": 1393, "PBEsol": 1229, "RPBE": 1201}, "methods'_range_as_%_of_their_mean": 15.1}, {"r²SCAN_wavenumber_cm⁻¹": 1197, "degeneracy": 1, "lies": "56% above the host's phonon bands", "motion": "N#1 moves to and fro between O#2 and O#3, lengthening one distance as it shortens the other: an asymmetric stretch.", "shares_of_its_kinetic_energy": {"N#1": 0.62, "O#3": 0.26, "O#2": 0.11}, "moves_for_a_longest_of_1": {"N#1": "0.38 0.36 0.85", "O#2": "-0.35 -0.04 -0.18", "O#3": "0.03 -0.28 -0.53"}, "changes_of_bonds_with_those_moves": {"N#1–O#2": -1.11, "N#1–O#3": 1.51, "N#1–La#5": -0.95, "N#1–La#6": 0.84}, "direction_of_N#1's_move": "32° from the c axis", "isotopes_in_r²SCAN": [{"change": "¹⁵N in place of ¹⁴N at N#1", "wavenumber_cm⁻¹": 1172, "shift_cm⁻¹": -24.9}, {"change": "¹⁸O in place of ¹⁶O at O#3", "wavenumber_cm⁻¹": 1178, "shift_cm⁻¹": -19.8}], "by_method_cm⁻¹": {"r²SCAN": 1197, "HSE06": 1334, "PBEsol": 1182, "RPBE": 1144}, "methods'_range_as_%_of_their_mean": 15.7}, {"r²SCAN_wavenumber_cm⁻¹": 826, "degeneracy": 1, "lies": "8% above the host's phonon bands", "shares_of_its_kinetic_energy": {"O#3": 0.41, "O#2": 0.4, "N#1": 0.17}, "moves_for_a_longest_of_1": {"N#1": "0.57 -0.29 -0.26", "O#2": "0.22 0.41 0.87", "O#3": "-0.78 -0.12 -0.62"}, "changes_of_bonds_with_those_moves": {"N#1–O#2": 0.18, "N#1–O#3": 0.2, "N#1–La#4": -0.27, "N#1–La#5": 0.28, "N#1–La#6": 0.26}, "isotopes_in_r²SCAN": [{"change": "¹⁵N in place of ¹⁴N at N#1", "wavenumber_cm⁻¹": 821, "shift_cm⁻¹": -5.1}], "by_method_cm⁻¹": {"r²SCAN": 826, "HSE06": 858, "PBEsol": 797, "RPBE": 792}, "methods'_range_as_%_of_their_mean": 8.0}], "modes_above_the_bands_on_the_defect's_other_atoms": [{"r²SCAN_wavenumber_cm⁻¹": 867, "atom_with_the_largest_share": "O (26%), 5.0 Å from the nearest light atom, with Al at 1.76 Å, Al at 1.88 Å, La at 2.52 Å and La at 2.66 Å"}], "light_atoms_in_r²SCAN": [{"atom": "N#1", "neighbours_Å": {"O#2": 1.264, "O#3": 1.269, "La#4": 2.759, "La#5": 3.099, "La#6": 3.099}, "principal_axes": [{"axis": "0.94 -0.33 -0.07", "force_constant_eV/Å²": 48.8, "own_wavenumber_cm⁻¹": 974, "quartiles_cm⁻¹": [240, 1260, 1260]}, {"axis": "0.22 0.42 0.88", "force_constant_eV/Å²": 46.6, "own_wavenumber_cm⁻¹": 952, "quartiles_cm⁻¹": [140, 1200, 1200]}, {"axis": "0.26 0.84 -0.47", "force_constant_eV/Å²": 7.96, "own_wavenumber_cm⁻¹": 393, "quartiles_cm⁻¹": [400, 410, 420]}]}], "bonds_by_method_Å": {"mean from N#1 to O#2 and O#3": {"r²SCAN": 1.267, "HSE06": 1.247, "PBEsol": 1.273, "RPBE": 1.282}}, "host_crystal": {"primitive_cell_Å": ["-2.6844 1.5498 4.3704", "-2.6844 -1.5498 -4.3704", "0.0000 -3.0997 4.3704"], "supercell_matrices": {"80 sites": [[0, 0, 2], [2, 0, 0], [0, 2, 0]]}}, "run_times": ["r²SCAN relaxation, force constants and local modes, in VASP, in the small cell (79 atoms): 4,530 s on 16 vCPUs (AMD EPYC).", "HSE06 relaxation and displacements, in VASP, in the small cell (79 atoms): 5,505 s on 32 vCPUs (AMD EPYC).", "PBEsol relaxation and displacements, in VASP, in the small cell (79 atoms): 1,321 s on 16 vCPUs (Intel Xeon).", "RPBE relaxation and displacements, in VASP, in the small cell (79 atoms): 1,655 s on 16 vCPUs (Intel Xeon).", "r²SCAN single point at another spin, in VASP, in the small cell (79 atoms): 416 s on 16 vCPUs (AMD EPYC)."]}